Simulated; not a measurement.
{"what": "One Ar atom of 25 eV hits α-quartz SiO₂(0001) with 9.7 geminal silanols per nm², after 9.7 exchanges per nm² of OH for F, along the normal, as an ion from a plasma would", "aimed_at": "a point 0.1 Å from the highest Si atom", "series": "Other records change one of the energy, the projectile, the angle, the aim and the surface.", "method": "Born–Oppenheimer dynamics on r²SCAN forces from plane-wave PAW DFT in VASP, at a cutoff of 400 eV, with the PAW files Si_GW, O_GW_new, H_GW, F_GW_new and Ar_GW, the Γ point, Gaussian smearing of 0.08 eV and no dipole correction. Our script moved the atoms by velocity Verlet, with a varying time step. The slab was relaxed in r²SCAN, to forces of 0.04 eV/Å, and starts at rest, with no thermal or zero-point motion. The Ar arrives as a neutral atom with 25 eV far from the surface, and stands for an ion that has been neutralised on its way in. The atoms at the slab's back are on weak springs, with friction and a mass of at least 16 daltons, so that they take up the shock as a deep solid would. Atoms over 4.8 Å to the side of the first contact have a weaker friction, which takes up what would have spread sideways, unless the projectile has touched them or they're off their sites. Spin-polarised states are tried as atoms come loose. They're also tried every 70 steps while a bond is broken. If a trial's state is lower, and the atom or group that gains the moment is loose, that gets the difference back as motion, having been pulled back by too high a state. Otherwise the difference is lost. Whatever comes clear of the slab is taken out of the cell, and its energy is corrected for the rest of its way by calculating it and the slab apart. The run ends 60 fs after the last atom had 1 eV or was on its way out, or at a limit of time or steps. It goes on for up to 510 fs after the hardest collision while a halogen, or a projectile heavier than He, is driven in and most of the energy is potential, since it may then rebound. If a bond has changed, an atom other than H is over 2 Å from its place, or the slab has gained or lost an atom, it's then relaxed with its back held, which is a sudden quench.", "surface": "The slab was cut from the bulk crystal, with five planes of Si. Its lowest layers are held at the bulk's places, and their cut bonds are capped with OH. Its top was annealed with the learned potential PET-MAD-S 1.6, and r²SCAN+rVV10 then chose among several forms. The modified layer is the lowest of 47,243 structures that a search on learned potentials tried, of which r²SCAN+rVV10 in our DFT code relaxed and ranked the best. It needn't be the form that a plasma leaves. The cell is Si₃₅O₇₀F₁₄H₁₄, over 144 Å², and 9.5 Å thick. Here only 49 atoms count as its back, and the rest are free. Before the impact, as judged by distance, 14 of the cell's 14 F atoms are already bonded to the host (as 7 SiF₂).", "known_errors": "This is one trajectory, and no yield or mean. The first collision changes smoothly with the aim and the energy, but what leaves and what damage stays can change wholly with a shift of a few tenths of an Å, as a real surface's vibrations would bring. The surface is undamaged, where one under a plasma is soon disordered. The electrons stay in their ground state, so an ion's neutralisation energy and any heating of the electrons are left out. Along the part of its path that lies no more than 1 Å outside the slab, Lindhard and Scharff's formula puts the projectile's loss to them at 0.5 eV (2% of its energy), which is only a rough guide for so slow an atom, and ignores the slab's gap, which should lessen it. The usual cells' sizes and frictions were tested with the learned potential NEP89 and a ZBL repulsion, on 780 impacts of Ar at 25 to 75 eV on 13 surfaces, against cells of about 800 to 1,500 atoms, which for the amorphous ones were wider but no deeper. The projectile's fate was the same in 97%, and the energy that it kept differed by a mean 0.4% of the impact's. Where either cell lost an atom off its top, both lost as many in about 70%. The counts of broken bonds differed by 28% of their mean. This sort of impact hasn't been checked against measurements.", "doubts": ["Some of these results are doubtful; see the notes after them."], "depths": "Depths count down from the host's top, which is the highest atom of its own elements in the slab at rest, outside any loose molecule, and are negative above that. Bonds are judged by distance.", "first_atoms_near_the_line_of_flight_in_r²SCAN": [{"atom": "F", "depth_Å": -1.31, "off_the_line_by_Å": 0.91, "bonded_to": "1 Si", "its_shortest_bond_Å": 1.57, "Bader_charge_e": -0.82}, {"atom": "Si", "depth_Å": 0.0, "off_the_line_by_Å": 0.1, "bonded_to": "2 O and 2 F", "its_shortest_bond_Å": 1.57, "Bader_charge_e": 3.25}, {"atom": "F", "depth_Å": -0.38, "off_the_line_by_Å": 1.53, "bonded_to": "1 Si", "its_shortest_bond_Å": 1.58, "Bader_charge_e": -0.83}, {"atom": "O", "depth_Å": 0.55, "off_the_line_by_Å": 1.41, "bonded_to": "2 Si", "its_shortest_bond_Å": 1.6, "Bader_charge_e": -1.61}], "outcome_in_r²SCAN": "The Ar is reflected, and keeps 0.32 eV (1.3% of its energy). Nothing else leaves within 414 fs. No bond is left broken or new.", "the_trajectory_in_r²SCAN": {"fs": 414, "steps": 169, "the_projectile's_greatest_depth_Å": -1.29, "its_closest_approaches_Å": {"F": 1.67, "O": 2.3, "Si": 1.82}, "what_came_clear": [{"what": "Ar", "through": "the top", "clear_after_fs": 356, "kinetic_energy_far_away_eV": 0.32, "degrees_from_the_normal": 7, "turned_by_degrees": 173, "cost_of_the_rest_of_its_way_when_taken_out_eV": 0.01}], "greatest_kinetic_energy_of_one_of_the_slab's_atoms_eV": {"Si": {"in_the_trajectory": 1.87, "from_a_head-on_collision_of_two_free_atoms": 24.24}, "O": {"in_the_trajectory": 1.86, "from_a_head-on_collision_of_two_free_atoms": 20.42}, "F": {"in_the_trajectory": 10.61, "from_a_head-on_collision_of_two_free_atoms": 21.84}}, "where_the_energy_is_at_the_end_eV": {"the_motion_of_all_that_left": 0.32, "the_motion_of_all_that_stayed": 5.45, "potential_energy": 5.46, "taken_up_by_friction": 14.27, "lost_by_the_total's_error": -0.51}, "some_steps": {"columns": ["fs", "the projectile's depth, Å", "its kinetic energy, eV", "its nearest atom, Å", "the slab's kinetic energy, eV", "the potential energy, eV"], "rows": [[1.2, -4.43, 25.0, "F 3.25", 0.0, -0.01], [7.1, -3.78, 24.87, "F 2.64", 0.0, 0.12], [13.0, -3.14, 23.46, "F 2.06", 0.05, 1.45], [20.4, -2.42, 15.19, "F 1.67", 3.02, 6.76], [29.8, -1.78, 8.0, "Si 1.93", 11.34, 5.55], [44.2, -1.34, 2.17, "Si 2.00", 11.7, 11.01], [63.9, -1.33, 1.95, "O 2.53", 8.55, 14.31], [127.5, -1.94, 0.32, "F 2.85", 9.89, 13.37], [210.1, -2.93, 0.31, "F 3.24", 8.34, 11.42], [251.5, -3.43, 0.32, "F 3.16", 8.52, 9.25], [334.7, -4.47, 0.34, "F 3.47", 6.31, 7.0], [376.5, null, null, null, 5.91, 6.03]]}}, "the_hardest_collision": {"about": "The step with the greatest force on the projectile, before anything had left. Its potential energy counts from the slab at rest and the projectile far away, and is a single point in each method on r²SCAN's structures.", "fs": 20.4, "depth_Å": -2.42, "nearest_atom": "F", "distance_Å": 1.67, "r²SCAN_force_eV_per_Å": 22.3, "the_projectile's_kinetic_energy_eV": 15.19, "potential_energy_eV": {"r²SCAN": 6.76, "r²SCAN+rVV10": 6.66, "PBEsol": 6.41, "RPBE": 7.13}, "the_methods'_spread": "0.72 eV, which is 3% of the impact's energy"}, "starting_structure": {"about": "36 atoms at and beneath the first contact, relaxed in r²SCAN. All places are in Cartesian Å, with x and y from the aim, and z from the host's top. The line of flight crosses x = y = 0 at z = 0.00.", "cell": [[6.439, 11.153, 0.0], [-12.878, 0.0, 0.0], [0.0, 0.0, 23.5]], "r²SCAN_gap_on_these_k-points_eV": 6.55, "atoms": ["F -0.71 0.57 1.31", "F 0.20 -4.21 1.31", "F 2.96 3.75 1.31", "F 3.87 -1.02 1.30", "F 0.47 -1.46 0.38", "F -0.44 3.32 0.38", "F -4.13 0.13 0.38", "F 4.16 1.73 0.37", "Si -0.09 -0.03 0.00", "Si 3.59 3.15 0.00", "Si 4.51 -1.63 0.00", "Si -1.01 4.74 0.00", "Si 0.83 -4.81 0.00", "Si -4.70 1.56 0.00", "Si -3.77 -3.22 0.00", "O 1.11 0.87 -0.55", "O -2.57 -2.32 -0.55", "O -3.49 2.46 -0.55", "O 2.03 -3.91 -0.55", "O -1.22 -0.17 -1.15", "O 3.39 -1.76 -1.16", "O 2.46 3.02 -1.15", "Si 1.49 1.88 -1.76", "Si -2.19 -1.31 -1.76", "Si 2.41 -2.90 -1.76", "Si -3.11 3.47 -1.75", "O 1.10 -2.20 -2.38", "O 0.17 2.58 -2.38", "O -3.50 -0.60 -2.37", "O 2.22 1.06 -2.95", "O -1.46 -2.13 -2.95", "O -2.38 2.65 -2.95", "Si 0.01 -2.40 -3.56", "Si -0.91 2.38 -3.56", "O -0.87 0.88 -4.15", "O 0.34 -1.36 -4.75"]}, "notes_on_the_results": {"doubts": ["The total energy rose by up to 0.57 eV (2% of the impact's energy)."]}, "run_times": ["r²SCAN relaxation in VASP (133 atoms): 771 s on 32 vCPUs (AMD EPYC).", "single points of a free atom or molecule in VASP, in several spin states (r²SCAN) (1 atoms): 32 s on 16 vCPUs (AMD EPYC).", "a leg of a r²SCAN trajectory in VASP (134 atoms): 6,333 s on 32 vCPUs (AMD EPYC).", "single points in VASP (r²SCAN, r²SCAN+rVV10, PBEsol, RPBE), 2 runs (133 to 134 atoms): 204 to 280 s each on 32 vCPUs (AMD EPYC).", "single points of a free atom or molecule in VASP, in several spin states (r²SCAN, r²SCAN+rVV10, PBEsol, RPBE) (1 atoms): 54 s on 16 vCPUs (AMD EPYC).", "r²SCAN single point in VASP, with Bader's charges by critic2 (133 atoms): 156 s on 32 vCPUs (AMD EPYC)."]}